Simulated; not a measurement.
{"series": "added HX (4.9 per nm², or 2 for each (1×1) cell of the unreconstructed face), on a rearranged form of α-cristobalite SiO₂(101) with NH₂", "what_changes": "the halogen X", "about": "These values are gathered from the members' own records, and the series may have further members that aren't given here. A pair of members is compared in the methods that have both. The methods disagree on it if two put it in opposite orders, each by more than any stated margin, and it's otherwise too close to tell if one is within that margin. Signs are counted likewise. A percentage is null where the mean size is within the margin. Agreement between methods doesn't show that they're right.", "quantities": [{"quantity": "the mean energy of HX(g) → HX(surface, split or whole), in eV", "methods_and_checks": ["r²SCAN+rVV10, on the lowest structures that a search on learned potentials and DFT's relaxations found. A mean or a change counts from the starting surface. RPBE, rev-vdW-DF2 and HSE06 are single points on the r²SCAN+rVV10 structures and lattice, and of those only rev-vdW-DF2 has dispersion. The cell keeps the untreated lattice, so a modified layer can be strained. Energies have no zero-point, thermal or spin–orbit terms, and none is a barrier. These values haven't been checked against measurements. The starting surface is a rearranged form, which a search with nothing added found below the surface as it was first made."], "members": [{"member": "F", "note": "The added atoms lie on the surface, and break none of its back bonds. Still whole: 0 of the 8 HF. Formed, and still on the surface: 6 NH₃ and 1 NH₄⁺.", "r²SCAN+rVV10": -1.26, "RPBE": -1.01, "rev-vdW-DF2": -1.14, "HSE06": -1.11}, {"member": "Cl", "note": "The added atoms lie on the surface, and break none of its back bonds. Still whole: 0 of the 8 HCl. Formed, and still on the surface: 4 NH₄⁺.", "r²SCAN+rVV10": -1.05, "RPBE": -0.74, "rev-vdW-DF2": -0.98, "HSE06": -0.9}], "agreement": {"margin": 0.03, "all methods": {"on_each_member's_sign": {"agree": 2, "disagree": 0}, "on_each_pair's_order": {"agree": 1, "disagree": 0}}, "RPBE against r²SCAN+rVV10": {"on_each_member's_sign": {"agree": 2, "disagree": 0}, "on_each_pair's_order": {"agree": 1, "disagree": 0}, "mean_difference": 0.28, "mean_absolute_difference_as_percent_of_the_mean_size": 24.2, "mean_absolute_difference_in_changes_between_members_as_percent_of_their_mean_size": 28.6}, "rev-vdW-DF2 against r²SCAN+rVV10": {"on_each_member's_sign": {"agree": 2, "disagree": 0}, "on_each_pair's_order": {"agree": 1, "disagree": 0}, "mean_difference": 0.095, "mean_absolute_difference_as_percent_of_the_mean_size": 8.2, "mean_absolute_difference_in_changes_between_members_as_percent_of_their_mean_size": 23.8}, "HSE06 against r²SCAN+rVV10": {"on_each_member's_sign": {"agree": 2, "disagree": 0}, "on_each_pair's_order": {"agree": 1, "disagree": 0}, "mean_difference": 0.15, "mean_absolute_difference_as_percent_of_the_mean_size": 13.0, "mean_absolute_difference_in_changes_between_members_as_percent_of_their_mean_size": 0.0}}}, {"quantity": "the rise of the vacuum level over the slab's inside, in eV", "methods_and_checks": ["r²SCAN+rVV10, on the lowest structures that a search on learned potentials and DFT's relaxations found. A mean or a change counts from the starting surface. RPBE, rev-vdW-DF2 and HSE06 are single points on the r²SCAN+rVV10 structures and lattice, and of those only rev-vdW-DF2 has dispersion. The cell keeps the untreated lattice, so a modified layer can be strained. Energies have no zero-point, thermal or spin–orbit terms, and none is a barrier. These values haven't been checked against measurements. The starting surface is a rearranged form, which a search with nothing added found below the surface as it was first made."], "members": [{"member": "F", "r²SCAN+rVV10": 1.16, "RPBE": 1.1, "rev-vdW-DF2": 1.14, "HSE06": 1.2}, {"member": "Cl", "r²SCAN+rVV10": 1.51, "RPBE": 1.49, "rev-vdW-DF2": 1.47, "HSE06": 1.52}], "agreement": {"margin": 0.03, "all methods": {"on_each_member's_sign": {"agree": 2, "disagree": 0}, "on_each_pair's_order": {"agree": 1, "disagree": 0}}, "RPBE against r²SCAN+rVV10": {"on_each_member's_sign": {"agree": 2, "disagree": 0}, "on_each_pair's_order": {"agree": 1, "disagree": 0}, "mean_difference": -0.04, "mean_absolute_difference_as_percent_of_the_mean_size": 3.0, "mean_absolute_difference_in_changes_between_members_as_percent_of_their_mean_size": 11.4}, "rev-vdW-DF2 against r²SCAN+rVV10": {"on_each_member's_sign": {"agree": 2, "disagree": 0}, "on_each_pair's_order": {"agree": 1, "disagree": 0}, "mean_difference": -0.03, "mean_absolute_difference_as_percent_of_the_mean_size": 2.2, "mean_absolute_difference_in_changes_between_members_as_percent_of_their_mean_size": 5.7}, "HSE06 against r²SCAN+rVV10": {"on_each_member's_sign": {"agree": 2, "disagree": 0}, "on_each_pair's_order": {"agree": 1, "disagree": 0}, "mean_difference": 0.025, "mean_absolute_difference_as_percent_of_the_mean_size": 1.9, "mean_absolute_difference_in_changes_between_members_as_percent_of_their_mean_size": 8.6}}}, {"quantity": "the energy to take off SiX₄(g), in eV", "methods_and_checks": ["r²SCAN+rVV10. Each value is one local removal from the lowest structure that a search found, with ligands from within 5 Å. What stays behind was only relaxed, so a value is an upper bound, and can jump by several eV between members with the atom that was within reach and how well its hole heals. All the methods share those structures, so their agreement doesn't make such a jump a trend in etching. None has been checked against a measurement. RPBE, rev-vdW-DF2 and HSE06 are single points on the r²SCAN+rVV10 structures and lattice, and of those only rev-vdW-DF2 has dispersion. The cell keeps the untreated lattice, so a modified layer can be strained. Energies have no zero-point, thermal or spin–orbit terms, and none is a barrier."], "members": [{"member": "F", "note": "Bonds cut: 3 Si–O and 2 Si–F. It had 2 of its 4 ligands, and took 2 from other atoms.", "r²SCAN+rVV10": 4.22, "RPBE": 3.27, "rev-vdW-DF2": 3.79, "HSE06": 3.81}, {"member": "Cl", "note": "Bonds cut: 3 Si–O, 1 Si–N and 1 Si–Cl. It had none of its 4 ligands, and took 4 from other atoms. With the rest in its lowest known form it would be 6.91 eV in r²SCAN+rVV10.", "r²SCAN+rVV10": 7.01, "RPBE": 6.43, "rev-vdW-DF2": 6.64, "HSE06": 6.99}], "agreement": {"margin": 0.03, "all methods": {"on_each_member's_sign": {"agree": 2, "disagree": 0}, "on_each_pair's_order": {"agree": 1, "disagree": 0}}, "RPBE against r²SCAN+rVV10": {"on_each_member's_sign": {"agree": 2, "disagree": 0}, "on_each_pair's_order": {"agree": 1, "disagree": 0}, "mean_difference": -0.765, "mean_absolute_difference_as_percent_of_the_mean_size": 13.6, "mean_absolute_difference_in_changes_between_members_as_percent_of_their_mean_size": 13.3}, "rev-vdW-DF2 against r²SCAN+rVV10": {"on_each_member's_sign": {"agree": 2, "disagree": 0}, "on_each_pair's_order": {"agree": 1, "disagree": 0}, "mean_difference": -0.4, "mean_absolute_difference_as_percent_of_the_mean_size": 7.1, "mean_absolute_difference_in_changes_between_members_as_percent_of_their_mean_size": 2.2}, "HSE06 against r²SCAN+rVV10": {"on_each_member's_sign": {"agree": 2, "disagree": 0}, "on_each_pair's_order": {"agree": 1, "disagree": 0}, "mean_difference": -0.215, "mean_absolute_difference_as_percent_of_the_mean_size": 3.8, "mean_absolute_difference_in_changes_between_members_as_percent_of_their_mean_size": 14.0}}}, {"quantity": "the energy to take off H₂O(g), in eV", "methods_and_checks": ["r²SCAN+rVV10. Each value is one local removal from the lowest structure that a search found, with ligands from within 5 Å. What stays behind was only relaxed, so a value is an upper bound, and can jump by several eV between members with the atom that was within reach and how well its hole heals. All the methods share those structures, so their agreement doesn't make such a jump a trend in etching. None has been checked against a measurement. RPBE, rev-vdW-DF2 and HSE06 are single points on the r²SCAN+rVV10 structures and lattice, and of those only rev-vdW-DF2 has dispersion. The cell keeps the untreated lattice, so a modified layer can be strained. Energies have no zero-point, thermal or spin–orbit terms, and none is a barrier."], "members": [{"member": "F", "note": "Bonds cut: 2 Si–O and 2 N–H. It had none of its 2 ligands, and took 2 from other atoms.", "r²SCAN+rVV10": 1.44, "RPBE": 1.22, "rev-vdW-DF2": 1.34, "HSE06": 1.31}, {"member": "Cl", "note": "Bonds cut: 2 Si–O and 2 N–H. It had none of its 2 ligands, and took 2 from other atoms.", "r²SCAN+rVV10": 2.64, "RPBE": 2.22, "rev-vdW-DF2": 2.52, "HSE06": 2.53}], "agreement": {"margin": 0.03, "all methods": {"on_each_member's_sign": {"agree": 2, "disagree": 0}, "on_each_pair's_order": {"agree": 1, "disagree": 0}}, "RPBE against r²SCAN+rVV10": {"on_each_member's_sign": {"agree": 2, "disagree": 0}, "on_each_pair's_order": {"agree": 1, "disagree": 0}, "mean_difference": -0.32, "mean_absolute_difference_as_percent_of_the_mean_size": 15.7, "mean_absolute_difference_in_changes_between_members_as_percent_of_their_mean_size": 16.7}, "rev-vdW-DF2 against r²SCAN+rVV10": {"on_each_member's_sign": {"agree": 2, "disagree": 0}, "on_each_pair's_order": {"agree": 1, "disagree": 0}, "mean_difference": -0.11, "mean_absolute_difference_as_percent_of_the_mean_size": 5.4, "mean_absolute_difference_in_changes_between_members_as_percent_of_their_mean_size": 1.7}, "HSE06 against r²SCAN+rVV10": {"on_each_member's_sign": {"agree": 2, "disagree": 0}, "on_each_pair's_order": {"agree": 1, "disagree": 0}, "mean_difference": -0.12, "mean_absolute_difference_as_percent_of_the_mean_size": 5.9, "mean_absolute_difference_in_changes_between_members_as_percent_of_their_mean_size": 1.7}}}]}